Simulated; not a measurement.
{"series": "The size of Sc on a site of Zn in crystals with a gap, at the charge +1", "what_changes": "the host", "about": "These values are gathered from the members' own records, and the series may have further members that aren't given here. A pair of members is compared in the methods that have both. The methods disagree on it if two put it in opposite orders, each by more than any stated margin, and it's otherwise too close to tell if one is within that margin. Signs are counted likewise. A percentage is null where the mean size is within the margin. Agreement between methods doesn't show that they're right.", "quantities": [{"quantity": "the relaxation volume with the Fermi level tied to the conduction band's edge, in Å³", "methods_and_checks": ["Plane-wave PAW DFT, from supercells' stresses, with each method on its own lattice. Against measurements, and as a share of their mean size, HSE06 missed the volumes of 12 dopants in Si, Ge, GaAs and diamond by 20% on average, the pressure shifts of 16 levels in Si, Ge, GaAs and InP by 19%, and the traceless dipoles of 6 defects in Si and diamond by 26%, with every clear sign right. Most of those levels' shifts are largely the band's own. No other host was checked, and so no oxide or nitride."], "members": [{"member": "wurtzite ZnO", "HSE06": 8.5, "DD-r²SCAN": 8.5, "r²SCAN": 8.1}, {"member": "zinc-blende ZnS", "HSE06": 22.9, "DD-r²SCAN": 23.0, "r²SCAN": 22.8}, {"member": "zinc-blende ZnSe", "HSE06": 25.7, "DD-r²SCAN": 25.8, "r²SCAN": 25.3}, {"member": "zinc-blende ZnTe", "HSE06": 36.4, "DD-r²SCAN": 36.4, "r²SCAN": 35.8}], "agreement": {"margin": 0.7, "all methods": {"on_each_member's_sign": {"agree": 4, "disagree": 0}, "on_each_pair's_order": {"agree": 6, "disagree": 0}}, "DD-r²SCAN against HSE06": {"on_each_member's_sign": {"agree": 4, "disagree": 0}, "on_each_pair's_order": {"agree": 6, "disagree": 0}, "mean_difference": 0.05, "mean_absolute_difference_as_percent_of_the_mean_size": 0.2, "mean_absolute_difference_in_changes_between_members_as_percent_of_their_mean_size": 0.5}, "r²SCAN against HSE06": {"on_each_member's_sign": {"agree": 4, "disagree": 0}, "on_each_pair's_order": {"agree": 6, "disagree": 0}, "mean_difference": -0.375, "mean_absolute_difference_as_percent_of_the_mean_size": 1.6, "mean_absolute_difference_in_changes_between_members_as_percent_of_their_mean_size": 1.7}}}]}